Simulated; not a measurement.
{"property": "ideal shear strength", "host": "Si3N4", "host_structure": "α-Si3N4-type", "load": "shear on (1 1 -2 0) along [0 0 0 1]", "series": ["Ideal strengths of α-Si3N4-type Si3N4", "The ideal strength of α-Si3N4-type crystals in shear on (1 1 -2 0) along [0 0 0 1]"], "definition": "The crystal's (1 1 -2 0) planes, whose normal is z, are sheared evenly towards [0 0 0 1], which is x, with its atoms and the other five stresses relaxed. The ideal strength is the first peak of the true stress against the engineering strain, along a path that keeps the cell's periodicity and the symmetry that the load leaves. It is an upper bound for a crystal with no defects, and real ones usually fail far below it.", "method": "r²SCAN, PBEsol and RPBE each relaxed the crystal and followed its own path, in VASP 6.6.1 (a patched build), in a cell of 28 atoms with 96 k-points and Gaussian smearing of 0.07 eV. All values are from plane waves to 600 eV and the PAW datasets Si and N_GW_new. Stresses were corrected for the basis's Pulay stress. An optimiser of ours relaxed whatever the load's symmetry leaves free, until what was left should change the stress by about 1% or 0.02 GPa, though a point, even the peak, can be some 6% high where the crystal is about to give way. The highest point was then nudged, within that symmetry, and relaxed again more tightly. A fall of under 2% or 0.03 GPa isn't counted as a peak. The peak is the highest calculated point, so its strain can be off by half a step, and its stress can be about 2% low. HSE06 is a single point at r²SCAN's peak, on 12 k-points. Its stress is the slope of its energy along that path, with r²SCAN's change to the finer mesh added, so it only estimates its own peak. The runs had no spin. r²SCAN's path was tested near its highest stress, and further back if it was unstable there. The test took the phonons by finite displacements (Phonopy), at Γ alone, and long waves in every direction from the elastic constants under that stress. It misses instabilities at other wavevectors, and any that has healed by that strain. Wavevectors are in the conventional cell's reciprocal vectors. Gaps are those on the k-mesh. There is no spin–orbit coupling, zero-point motion or temperature.", "known_errors": "On the cases calculated so far, the main method missed its check against published measurements, most of them taken from abstracts or at second hand: a crystal's lowest limit in shear differed from the stress at an indenter's first pop-in by 38% (1.9 GPa) at the median of 22 crystals, and was the higher in 12, and the order was right in 83% of the pairs whose measurements differ by over 30%. In a sample of cases, a finer k-mesh with less smearing moved most peaks by under 1%, but several metals' by up to 7%. Where a curve pauses, the mesh can also decide whether that pause counts as the first peak, and so change the value severalfold. Single points in a second code, our DFT code, on the same structures gave most peak stresses within 2%, and all over 1 GPa within 6%. Where PBEsol's peak was estimated in the same way as HSE06's, as a test, it missed that functional's own by 1% at the median, but by over 10% in a few cases.", "peak_stress_GPa": {"r2SCAN": 32.5, "PBEsol": 28.1, "RPBE": 28.8, "HSE06": 32.1}, "agreement": "The methods span 4.4 GPa, or 14% of their mean size.", "strain_at_the_peak_percent": {"r2SCAN": 28.0, "PBEsol": 28.0, "RPBE": 28.0}, "how_the_path_ends": {"r2SCAN, PBEsol and RPBE": "The stress passes through a smooth peak."}, "earlier_instability": "In r²SCAN no tested phonon or long wave is clearly unstable at a strain of 28.0%, where the stress is 100% of its highest.", "peak_stress_over_modulus_under_this_load_r2SCAN": 0.238, "unstrained_crystal": {"space_group": "P31c (159)", "conventional_cell_to_which_the_indices_refer": {"r2SCAN": {"a_ang": 7.75, "c_ang": 5.617, "gamma": 120.0}, "PBEsol": {"a_ang": 7.775, "c_ang": 5.636, "gamma": 120.0}, "RPBE": {"a_ang": 7.845, "c_ang": 5.686, "gamma": 120.0}}, "modulus_under_this_load_from_the_elastic_constants_r2SCAN_GPa": 136, "the_same_from_a_parabola_through_the_path's_first_three_points_r2SCAN_GPa": 136, "structure_r2SCAN": {"cell_ang": [[0.0, 6.711, 3.875], [0.0, -6.711, 3.875], [5.617, 0.0, 0.0]], "atoms_ang": ["Si 3.695 -2.889 2.304", "Si 3.695 -0.550 4.096", "Si 3.695 -3.272 5.225", "Si 0.886 2.889 2.304", "Si 0.886 0.550 4.096", "Si 0.886 3.272 5.225", "Si 2.528 0.579 1.630", "Si 2.528 5.011 3.561", "Si 2.528 1.122 6.433", "Si 5.336 -0.579 1.630", "Si 5.336 -5.011 3.561", "Si 5.336 -1.122 6.433", "N 2.418 0.305 4.902", "N 2.418 2.313 1.688", "N 2.418 4.093 5.034", "N 5.227 -0.305 4.902", "N 5.227 -2.313 1.688", "N 5.227 -4.093 5.034", "N 3.912 -0.023 2.453", "N 3.912 -2.113 6.504", "N 3.912 -4.576 2.668", "N 1.103 0.023 2.453", "N 1.103 2.113 6.504", "N 1.103 4.576 2.668", "N 3.383 -2.237 3.875", "N 0.574 2.237 3.875", "N 2.532 0.000 0.000", "N 5.340 0.000 0.000"]}}, "path_r2SCAN": {"columns": ["strain_percent", "stress_GPa", "energy_meV_per_atom", "volume_change_percent", "strain_along_z_percent", "the_Si–N_bond_that_stretches_most_ang", "gap_eV"], "rows": ["0.0 | 0.0 | 0.0 | 0.0 | 0.0 | 1.737 | 5.34", "1.4 | 1.91 | 0.9 | 0.0 | -0.1 | 1.741 | 5.3", "3.5 | 4.79 | 5.5 | 0.0 | -0.2 | 1.747 | 5.22", "7.0 | 9.57 | 21.9 | -0.1 | -0.3 | 1.758 | 5.01", "10.5 | 14.3 | 49.4 | -0.2 | -0.4 | 1.771 | 4.75", "14.0 | 18.8 | 87.7 | -0.4 | -0.4 | 1.783 | 4.46", "17.5 | 23.0 | 136.6 | -0.6 | -0.3 | 1.795 | 4.16", "21.0 | 26.9 | 195.4 | -0.9 | -0.2 | 1.808 | 3.84", "24.5 | 30.3 | 263.3 | -1.3 | 0.0 | 1.821 | 3.53", "28.0 | 32.5 | 338.4 | -1.7 | 0.4 | 1.833 | 3.27", "29.8 | 32.5 | 377.6 | -2.1 | 0.6 | 1.835 | 3.2", "30.6 | 26.8 | 395.0 | -2.8 | 1.3 | 1.812 | 3.19", "31.5 | 26.2 | 409.0 | -2.8 | 1.4 | 1.813 | 3.24"]}, "tests_of_stability_r2SCAN": {"columns": ["strain_percent", "lowest_phonon", "stiffness_of_the_softest_long_wave_GPa"], "rows": ["28.0 | 4.55 THz at Γ | 28.3"]}, "path_PBEsol_strain_percent_and_stress_GPa": "0.0 0.0; 1.4 1.7; 3.5 4.27; 7.0 8.52; 10.5 12.7; 14.0 16.7; 17.5 20.4; 21.0 23.8; 24.5 26.6; 28.0 28.1; 28.9 28.0; 29.8 25.1; 31.5 23.8", "path_RPBE_strain_percent_and_stress_GPa": "0.0 0.0; 1.4 1.73; 3.5 4.33; 7.0 8.64; 10.5 12.9; 14.0 16.9; 17.5 20.7; 21.0 24.1; 24.5 27.0; 28.0 28.8; 29.8 28.5; 31.5 16.8", "at_the_highest_stress_r2SCAN": {"space_group": "Cc (9)", "stresses_xx_yy_zz_yz_xz_xy_GPa_tension_positive": [0.04, 0.03, 0.04, 0.0, 32.5, 0.0], "bonds_in_the_cell_with_their_lengths_unstrained_and_here_ang": ["2 Si–N: 1.74 to 1.83", "2 Si–N: 1.73 to 1.81", "2 Si–N: 1.75 to 1.83", "2 Si–N: 1.74 to 1.81", "2 Si–N: 1.73 to 1.79", "2 Si–N: 1.73 to 1.78", "4 Si–N: 1.74 to 1.79", "12 more sets", "4 Si–N: 1.74 to 1.70", "2 Si–N: 1.74 to 1.69", "2 Si–N: 1.72 to 1.66"], "structure": {"cell_ang": [[1.085, 6.837, 3.889], [1.085, -6.837, 3.889], [5.401, 0.0, 0.0]], "atoms_ang": ["Si 4.145 -2.925 2.326", "Si 4.664 -0.626 4.129", "Si 5.095 -3.297 5.254", "Si 1.445 2.925 2.326", "Si 1.964 0.626 4.129", "Si 2.395 3.297 5.254", "Si 2.982 0.544 1.559", "Si 3.349 5.103 3.613", "Si 4.249 1.139 6.399", "Si 5.683 -0.544 1.559", "Si 6.050 -5.103 3.613", "Si 6.950 -1.139 6.399", "N 3.544 0.304 4.997", "N 2.873 2.278 1.591", "N 3.841 4.225 5.095", "N 6.244 -0.304 4.997", "N 5.574 -2.278 1.591", "N 6.541 -4.225 5.095", "N 4.355 -0.056 2.489", "N 5.632 -2.245 6.475", "N 4.544 -4.638 2.678", "N 1.654 0.056 2.489", "N 2.932 2.245 6.475", "N 1.843 4.638 2.678", "N 4.407 -2.314 3.976", "N 1.707 2.314 3.976", "N 2.316 -0.015 -0.030", "N 5.016 0.015 -0.030"]}}, "gaps_there_on_HSE06's_mesh_eV": {"HSE06": 4.11, "r2SCAN": 3.27}, "run_times": ["r²SCAN relaxation of the crystal, in VASP (28 atoms): 743 s on 32 vCPUs (AMD EPYC).", "r²SCAN relaxations along the path, in VASP, 4 runs (28 atoms): 665 to 1,720 s each on 32 vCPUs (AMD EPYC, Intel Xeon).", "HSE06 single point at the peak, in VASP (28 atoms): 610 s on 32 vCPUs (AMD EPYC).", "r²SCAN single point at the peak, in VASP (28 atoms): 53 s on 32 vCPUs (AMD EPYC).", "r²SCAN phonons and stiffness of the unstrained crystal, in VASP (28 atoms): 5,299 s on 32 vCPUs (AMD EPYC).", "r²SCAN phonons and stiffness of the strained crystal, in VASP (28 atoms): 6,730 s on 32 vCPUs (Intel Xeon).", "PBEsol relaxation of the crystal, in VASP (28 atoms): 200 s on 32 vCPUs (Intel Xeon).", "PBEsol relaxations along the path, in VASP, 2 runs (28 atoms): 517 to 1,371 s each on 32 vCPUs (AMD EPYC).", "RPBE relaxation of the crystal, in VASP (28 atoms): 281 s on 32 vCPUs (Intel Xeon).", "RPBE relaxations along the path, in VASP, 2 runs (28 atoms): 1,272 to 1,323 s each on 32 vCPUs (AMD EPYC)."]}